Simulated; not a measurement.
{"formula": "Ga2P3O9F3", "space_group": "P6_3/m", "property": "phonon spectrum", "method": {"name": "harmonic phonons by finite displacements in r²SCAN", "program": "The DFT code for the forces and phonopy 4.13 for the interpolation, with our own scripts for the force constants and sums", "known_error": "In our tests of r²SCAN on insulators without moments, the highest optical frequency at Γ, without any longitudinal shift, was typically 1.3% from the measured one (91 crystals) and the entropy at 298 K 1.2% (62), with nine in ten within about 6 and 4%, but one soft polar mode was 30% too low."}, "notes": ["The force constants are from frozen waves at 4 distinct wavevectors, on a superlattice that is at least 14 Å across.", "The LO–TO splitting is from Born charges and ε∞ found by perturbation theory with r²SCAN.", "The optical frequencies at Γ are without the shift of the longitudinal modes.", "The sums over the modes are given whether or not the crystal survives to each temperature, and leave out anharmonicity and thermal expansion.", "An instability between the calculated wavevectors could be missed, as could a weak one to a uniform strain.", "The Debye temperature is that of a Debye spectrum with the same mean frequency, and can lie far from the usual one, which rests on the sound waves.", "The dispersion's lines are in the reciprocal axes of the conventional cell, and run from Γ up to the wave that doubles the primitive cell. A point with * is interpolated, which is least sure for the lowest branches, and can make a real mode imaginary. At ζ = 0 the longitudinal modes have their shift for that direction. Only the lowest and the highest modes are listed, and … stands for the rest.", "The remaining notes are on the crystal's structure and ground state.", "The gap in r²SCAN is typically 20 to 30% too narrow, by our tests."], "structure": {"cell": {"a": 8.246, "c": 7.247}, "sites": [["Ga", "4f", "1/3", "2/3", 0.0495], ["P", "6h", 0.3742, 0.0435, 0.25], ["O", "6h", 0.1381, 0.5226, 0.25], ["O", "12i", 0.1533, 0.7039, 0.5744], ["F", "6h", 0.0253, 0.1893, 0.25]], "relaxed_in": "r²SCAN", "starting_structure": "a guess, made by putting other elements into another crystal's structure, and relaxing or resizing it with learned potentials"}, "values": {"has_imaginary_modes": false, "highest_frequency_cm-1": 1322, "optical_frequencies_at_gamma_cm-1": [69, 69, 78, 78, 80, 113, 113, 125, 125, 129, 129, 134, 140, 160, 160, 166, 189, 190, 190, 196, 196, 209, 209, 209, 212, 222, 224, 224, 227, 227, 237, 237, 245, 245, 247, 247, 262, 262, 262, 292, 301, 301, 304, 304, 328, 405, 405, 427, 431, 431, 432, 442, 442, 456, 467, 467, 483, 502, 502, 509, 509, 521, 524, 552, 552, 555, 556, 556, 567, 616, 624, 624, 628, 628, 643, 931, 931, 938, 938, 956, 963, 983, 983, 999, 999, 1073, 1090, 1118, 1118, 1128, 1128, 1149, 1167, 1167, 1168, 1168, 1222, 1251, 1259], "highest_longitudinal_frequency_at_gamma_cm-1": 1322, "frequencies_at_zone_boundary_cm-1": {"M": [41, 54, 57, 62, 72, 75, 83, 87, 92, 99, 106, 117, 125, 131, 132, 138, 155, 160, 169, 177, 183, 189, 190, 198, 208, 209, 213, 220, 225, 226, 227, 227, 230, 230, 232, 236, 248, 250, 259, 259, 268, 270, 297, 298, 313, 323, 325, 327, 408, 409, 415, 431, 437, 440, 446, 451, 451, 468, 474, 479, 493, 500, 506, 524, 525, 528, 545, 546, 556, 558, 569, 574, 619, 620, 624, 629, 635, 636, 933, 934, 937, 943, 953, 954, 989, 989, 1003, 1028, 1067, 1076, 1124, 1130, 1131, 1141, 1162, 1163, 1172, 1172, 1222, 1234, 1241, 1246], "A": [52, 52, 52, 52, 100, 100, 100, 100, 116, 116, 126, 126, 126, 126, 134, 134, 160, 160, 168, 168, 168, 168, 201, 201, 212, 212, 212, 212, 220, 220, 227, 227, 227, 227, 230, 230, 269, 269, 269, 269, 277, 277, 301, 301, 301, 301, 309, 309, 422, 422, 422, 422, 427, 427, 454, 454, 454, 454, 482, 482, 504, 504, 504, 504, 524, 524, 548, 548, 548, 548, 560, 560, 630, 630, 630, 630, 646, 646, 934, 934, 934, 934, 959, 959, 989, 989, 989, 989, 1087, 1087, 1119, 1119, 1119, 1119, 1173, 1173, 1174, 1174, 1174, 1174, 1310, 1310], "L": [67, 67, 71, 71, 90, 90, 97, 97, 110, 110, 118, 118, 121, 121, 137, 137, 151, 151, 160, 160, 174, 174, 185, 185, 208, 208, 212, 212, 225, 225, 230, 230, 242, 242, 251, 251, 267, 267, 268, 268, 276, 276, 295, 295, 298, 298, 302, 302, 412, 412, 424, 424, 438, 438, 454, 454, 454, 454, 475, 475, 496, 496, 509, 509, 523, 523, 546, 546, 550, 550, 567, 567, 630, 630, 632, 632, 639, 639, 934, 934, 939, 939, 953, 953, 992, 992, 1009, 1009, 1071, 1071, 1125, 1125, 1136, 1136, 1159, 1159, 1176, 1176, 1178, 1178, 1294, 1294]}, "dispersion_cm-1": {"(ζ, 0, 0)": {"ζ = 0": [0, 0, 0, 69, 69, 78, 78, 80, 113, 113, 125, 125, 129, 129, 134, 140, 160, 160, 166, 189, 190, 195, 196, "…", 1168, 1168, 1208, 1222, 1251, 1259], "ζ = 1/4*": [27, 38, 46, 65, 71, 76, 81, 83, 102, 106, 110, 121, 131, 134, 134, "…", 1171, 1214, 1227, 1248, 1254], "ζ = 1/2": [41, 54, 57, 62, 72, 75, 83, 87, 92, 99, 106, 117, 125, 131, 132, "…", 1172, 1222, 1234, 1241, 1246]}, "(ζ, ζ, 0)": {"ζ = 0": [0, 0, 0, 69, 69, 78, 78, 80, 113, 113, 125, 125, 129, 129, 134, 140, 160, 160, 166, 189, 190, 195, 196, "…", 1168, 1168, 1208, 1222, 1251, 1259], "ζ = 1/3*": [27, 52, 52, 72, 77, 77, 80, 80, 87, 96, 118, 118, 118, 118, 123, 141, 164, 164, 165, 186, 186, 193, 193, "…", 1161, 1167, 1167, 1175, 1231, 1231, 1240, 1240], "ζ = 1/2": [41, 54, 57, 62, 72, 75, 83, 87, 92, 99, 106, 117, 125, 131, 132, "…", 1172, 1222, 1234, 1241, 1246]}, "(0, 0, ζ)": {"ζ = 0": [0, 0, 0, 69, 69, 78, 78, 80, 113, 113, 125, 125, 129, 129, 134, 140, 160, 160, 166, 190, 190, 194, 196, 196, "…", 1167, 1167, 1168, 1168, 1251, 1259, 1322], "ζ = 1/4*": [28, 28, 65, 65, 75, 86, 86, 93, 111, 111, 122, 122, 130, 131, 131, 144, 161, 161, 161, 181, 183, 183, 197, "…", 1171, 1171, 1171, 1171, 1213, 1289, 1320], "ζ = 1/2": [52, 52, 52, 52, 100, 100, 100, 100, 116, 116, 126, 126, 126, 126, 134, 134, 160, 160, 168, 168, 168, 168, 201, 201, 213, 213, 213, 213, 220, 220, 227, 227, 227, 227, 230, 230, 269, 269, 269, 269, 277, 277, 301, 301, 301, 301, "…", 1087, 1087, 1119, 1119, 1119, 1119, 1173, 1173, 1174, 1174, 1174, 1174, 1310, 1310]}}, "density_of_states": {"bin_width_cm-1": 100, "percent_of_modes": [8, 15, 20, 4, 13, 10, 6, 0, 0, 8, 3, 9, 2, 0]}, "mean_frequency_cm-1": 495, "mean_frequency_by_element_cm-1": {"Ga": 231, "P": 667, "O": 532, "F": 387}, "debye_temperature_of_the_mean_frequency_K": 950, "widest_gap_cm-1": 281, "branch_groups": [{"branches": 48, "range_cm-1": [0, 346], "kinetic_energy_percent": {"O": 42, "F": 24, "Ga": 23, "P": 11}}, {"branches": 12, "range_cm-1": [405, 483], "kinetic_energy_percent": {"O": 84}}, {"branches": 6, "range_cm-1": [493, 533], "kinetic_energy_percent": {"O": 65, "P": 18, "F": 16}}, {"branches": 6, "range_cm-1": [544, 574], "kinetic_energy_percent": {"O": 52, "P": 34, "F": 11}}, {"branches": 6, "range_cm-1": [616, 650], "kinetic_energy_percent": {"O": 63, "P": 27}}, {"branches": 6, "range_cm-1": [931, 963], "kinetic_energy_percent": {"F": 55, "P": 28, "O": 16}}, {"branches": 4, "range_cm-1": [983, 1032], "kinetic_energy_percent": {"O": 63, "P": 33}}, {"branches": 2, "range_cm-1": [1067, 1091], "kinetic_energy_percent": {"O": 77, "P": 21}}, {"branches": 12, "range_cm-1": [1117, 1322], "kinetic_energy_percent": {"O": 66, "P": 34}}], "zero_point_energy_meV_per_atom": 92.1, "vibrational_free_energy_meV_per_atom": {"50 K": 92, "100 K": 90, "200 K": 82, "298 K": 67, "600 K": -9, "1000 K": -160}, "vibrational_entropy_J_per_K_mol_atoms": {"50 K": 1.3, "100 K": 4.6, "200 K": 11.4, "298 K": 17.2, "600 K": 30.5, "1000 K": 42.0}, "isochoric_heat_capacity_J_per_K_mol_atoms": {"50 K": 2.8, "100 K": 7.0, "200 K": 12.7, "298 K": 16.3, "600 K": 21.4, "1000 K": 23.5}, "isochoric_specific_heat_at_298_K_J_per_g_K": 0.638, "mean_on_site_force_constant_N_per_m": {"Ga": 296, "P": 1097, "O": 391, "F": 275}, "rms_displacement_along_one_axis_at_298_K_Å": {"Ga": 0.088, "P": 0.079, "O": 0.109, "F": 0.128}, "rms_displacement_along_one_axis_at_0_K_Å": {"Ga": 0.04, "P": 0.041, "O": 0.061, "F": 0.066}, "rms_displacement_by_axis_at_298_K_Å": {"Ga": {"c": 0.071, "perpendicular to c": 0.095}, "P": {"c": 0.082, "perpendicular to c": 0.077}, "O": {"c": 0.101, "perpendicular to c": 0.113}, "F": {"c": 0.154, "perpendicular to c": 0.112}}}, "ground_state": {"method": "r²SCAN", "program": "dft", "energy_above_hull_meV_per_atom": 0, "magnetic_order": "none"}, "notes_on_the_results": {"notes": ["The zone's boundary is listed only where a wave doubles the cell. The softest mode there has 32% of its kinetic energy on Ga, 30% on O, 20% on F and 18% on P, and moves the atoms mostly along c. F moves furthest."]}, "run_times": {"this_property": ["r²SCAN single point (34 atoms, 48 k-points): 31 s on 4 vCPUs (AMD EPYC).", "r²SCAN single point, 85 runs: from 14 s (34 atoms, 48 k-points) to 53 s (68 atoms, 24 k-points) on 16 vCPUs, summing to 47 min.", "r²SCAN DFPT permittivity and Born charges with their ground state (34 atoms, 36 k-points, further k-points of its own for the field's response): 21 s on 16 vCPUs (AMD EPYC).", "phonopy, phonon spectrum and thermal properties from given force constants (34 atoms): 11 s on 4 vCPUs (AMD EPYC).", "phonopy, phonon density of states from given force constants (34 atoms): 7 s on 4 vCPUs (AMD EPYC).", "phonopy, phonon dispersion from given force constants (34 atoms): 3 s on 4 vCPUs (AMD EPYC).", "Together these used 13 vCPU-hours."]}}